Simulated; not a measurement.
{"material": "SiC₂N₄(110) on Cu(111)", "what": "A dielectric film's permittivity, and the inverse capacitance of its ideal interface, calculated in r²SCAN+rVV10", "method": "The two crystals were to be joined by the learned potential PET-MAD, and then relaxed and gated in r²SCAN+rVV10.", "no_value": "The search with the learned potential PET-MAD found no abrupt interface. In its best placings, atoms crossed it, moved far, formed molecules or collapsed together.", "bulk_crystal": {"method": "The dielectric response of the film's bulk crystal in r²SCAN+rVV10, along the film's normal, at 0 K and in a fixed cell", "program": "dft", "known_error": "Against measurements, the electronic value was 5% too high on average (41 crystals). The static one was a median of 5% off (43), but up to 60% too high where a mode is soft, and over three times too high in rutile.", "why_null": "The crystal has an unstable mode at 0 K, and so no static permittivity.", "pressure_at_this_lattice_GPa": -0.1, "static_permittivity": null, "electronic_permittivity": 2.49}, "run_times": ["structure search with the learned potential PET-MAD and D3, with no result: 436 s on 16 vCPUs (AMD EPYC).", "r²SCAN+rVV10 dielectric response of the bulk crystal (14 atoms): 50 s on 16 vCPUs (AMD EPYC)."]}